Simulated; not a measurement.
{"property": "local vibrational modes of a defect", "host": "wurtzite GaN", "formula": "GaN", "defect": "an interstitial H paired with an interstitial N", "symbol": "H_i–N_i", "charge": "0", "space_group_of_the_host": "P6_3mc", "series": ["Local modes of an interstitial H paired with another defect, in wurtzite GaN", "Local modes of H_i–N_i in wurtzite GaN, by charge", "Local modes of H_i–N_i(0) across hosts"], "method": "Every value is calculated by DFT, and not measured, in the plane-wave PAW program VASP 6.6.1, and is in the meta-GGA r²SCAN unless it's under another method's name. The cell has 72 sites, on the lattice of r²SCAN in our DFT code, with one mean-value k-point, a cutoff of 500 eV and the PAW files Ga_d_GW, H_GW and N_GW_new. Each run began with a rough one in PBEsol. The form and spin that it starts from were the lowest at this charge in HSE06, in a search of many sites, shapes and spins in our DFT code, on an earlier build, in which this charge is stable for some Fermi levels. That leaves out states whose carrier spreads into the host's bands. Such a search misses a lower form in about 4% of cases. r²SCAN relaxed that start, and moved each light atom (H#2 and N#1) by ±0.02 Å along three axes. The other force constants began as the perfect supercell's in r²SCAN, with guessed springs for new bonds. Those that a local mode needs were then calculated, by further moves along it, until at least 95% of it lay along calculated moves. That analysis is by our own code. To compare methods, the screened hybrid HSE06 and the GGAs PBEsol and RPBE were each set to relax the defect in that cell, and to move it there along the highest of those modes, up to three (only the highest of a degenerate set), allowing for a small change in their shape. All keep that one lattice. Each method's own would change its values. A stretch's anharmonic levels solve Schrödinger's equation on r²SCAN's curve along that mode alone. That leaves out its coupling to bends, rotation and the neighbours' own motion, which matters most for H between two atoms or in a strong hydrogen bond. There is no dispersion term, spin–orbit coupling, temperature or zero-point expansion of the lattice.", "lab_check": "For modes of H, r²SCAN passed a check against 43 measured lines, mostly stretches, in Si, Ge, III–V and II–VI compounds and oxides. Taking the anharmonic fundamental where one is given, it was 3.3% off on average and 12% at worst, and its changes between defects in one host were 15% off, with the right sign in all 61 that were over 3%. Ten of those stretches have only a harmonic value, which was 5% too high on average. With the same anharmonic shifts, HSE06 was about 4% off (mostly too high), PBEsol 6% (mostly too low) and RPBE 3%. For modes of heavier atoms, r²SCAN passed a check against 45 measured lines in semiconductors, with none in an oxide. It found no mode for one. Its harmonic values of the rest were 2.0% off on average and 9% at worst, and its changes between defects in one host were 8% off, with the right sign in 269 of the 270 that were over 3%. HSE06 was about 2% off, and PBEsol and RPBE 3 to 4% too low. Over both H and heavier atoms, 45 isotope shifts were 4.6% off. Most of the measured lines were read in abstracts, reviews and tables, and no mode in a gap of the host's bands was among them.", "known_error": "In 95 defects in oxides, nitrides and other crystals with wide gaps, a cell of about twice this size changed local modes by 0.5% on average and 2.6% at most, but for one that relaxed otherwise. A 2×2×2 k-mesh changed those of about 120 defects by 0.2% on average and 3% at most. Harder PAW files at 950 eV changed 115 defects' modes by 0.5% on average and 7% at most. Moving every atom changed three defects' by at most 0.2%. A mode near a band's edge can count as local in one cell and not in another, and one can be missed if it's weakly localised, above all in a gap, or if it lies mostly on a displaced neighbour. Under 1,000 cm⁻¹ HSE06's values, which come from its forces, are now and then rough. ", "definitions": "A local mode here lies outside the perfect crystal's phonon bands (over 1% above their top, or in a gap and 2.5% clear of them), and has at least 30% of its kinetic energy on the light atoms and their neighbours. The defect's other atoms may have modes of their own, which are given apart, and only where they were calculated and lie over 2% above the bands. The point group is that of the atoms within about 3 Å of the defect, to 0.05 Å. Modes that it makes degenerate are given as one, at their mean, since the cell's shape and its k-points can split them, and can lower the point group too. Wavenumbers are harmonic unless they're called anharmonic, and are for each element's commonest isotope. Whether a mode shows in infrared absorption or Raman scattering isn't calculated. A light atom's force constants and own wavenumbers are with every other atom held, along its three principal axes, and aren't lines of a spectrum. Its quartiles are those of the wavenumbers among which its kinetic energy along that axis is shared once all atoms move. Inside the host's bands these are rough, since they rest mostly on the perfect crystal's force constants, and are no sharp lines. A small v is a vacancy.", "structure_in_r²SCAN": {"shape": "One H lies between the sites, with 1 N at 1.02 Å. One N lies 0.74 Å from a 4-fold site of N, with 1 N at 1.44 Å and 2 Ga at 1.86 to 1.87 Å. Those two atoms are 1.98 Å apart. Of the host's other atoms, these have drawn apart: Ga–N from 1.95 to 2.62 Å and Ga–N from 1.95 to 2.76 Å.", "point_group": "C1", "atoms_Å": {"N#1": "0.000 0.000 0.000", "H#2": "1.548 0.465 -1.137", "N#3": "0.938 -0.352 -1.033", "Ga#4": "-1.441 -1.169 0.112", "Ga#5": "0.214 1.846 0.189", "N#6": "1.892 2.474 -0.609", "N#7": "3.651 -0.253 -0.641", "Ga#8": "0.374 -0.300 -2.861"}, "largest_force_left_eV/Å": 0.008}, "electrons_in_r²SCAN": {"net_spin_μB": 0, "least_gap_within_one_spin_at_the_k_point_eV": 2.48, "energies_of_other_net_spins_above_it_unrelaxed_eV": {"2 μB": 2.75}}, "top_of_the_host's_phonon_bands_in_r²SCAN": "742 cm⁻¹, from the force constants of a perfect cell of 156 sites. Those lack the long-range field of the longest longitudinal optical waves, which may lie higher, or in a gap. Without that field a gap among the optical bands can also close, and a mode in it then isn't listed.", "local_modes": [{"r²SCAN_wavenumber_cm⁻¹": 3268, "degeneracy": 1, "lies": "340% above the host's phonon bands", "motion": "It mainly stretches N#3–H#2.", "shares_of_its_kinetic_energy": {"H#2": 0.94, "N#3": 0.06}, "moves_for_a_longest_of_1": {"H#2": "0.60 0.80 -0.09", "N#3": "-0.04 -0.06 0.01"}, "changes_of_bonds_with_those_moves": {"H#2–N#3": 1.07}, "direction_of_H#2's_move": "85° from the c axis", "isotopes_in_r²SCAN": [{"change": "D in place of H at H#2", "wavenumber_cm⁻¹": 2385, "shift_cm⁻¹": -883.2, "ratio_of_H's_to_D's": 1.37}, {"change": "¹⁵N in place of ¹⁴N at N#3", "wavenumber_cm⁻¹": 3262, "shift_cm⁻¹": -6.8}], "anharmonic_in_r²SCAN": {"fundamental_cm⁻¹": 3089, "change_from_the_harmonic_%": -5.5, "first_overtone_cm⁻¹": 5992, "fundamental_with_D_cm⁻¹": 2290, "ratio_of_H's_to_D's": 1.349, "change_in_N#3–H#2_in_Å_and_energy_in_eV": ["-0.267 2.606", "-0.133 0.452", "0.000 0.000", "0.133 0.244", "0.267 0.737", "0.400 1.271", "0.533 1.760"]}, "by_method_cm⁻¹": {"r²SCAN": 3268, "HSE06": 3323, "PBEsol": 3100, "RPBE": 3187}, "methods'_range_as_%_of_their_mean": 6.9}, {"r²SCAN_wavenumber_cm⁻¹": 1464, "degeneracy": 1, "lies": "97% above the host's phonon bands", "motion": "H#2 moves across its bond to N#3: a bend, or wag.", "shares_of_its_kinetic_energy": {"H#2": 0.91, "N#1": 0.06, "N#3": 0.04}, "moves_for_a_longest_of_1": {"N#1": "0.05 0.04 -0.02", "H#2": "-0.50 0.41 0.76", "N#3": "-0.01 -0.05 -0.03"}, "direction_of_H#2's_move": "40° from the c axis", "isotopes_in_r²SCAN": [{"change": "D in place of H at H#2", "no_value": "It then mixes with other modes, or no longer counts as local."}, {"change": "¹⁵N in place of ¹⁴N at N#1", "wavenumber_cm⁻¹": 1462, "shift_cm⁻¹": -2.6}, {"change": "¹⁵N in place of ¹⁴N at N#3", "wavenumber_cm⁻¹": 1462, "shift_cm⁻¹": -1.9}], "by_method_cm⁻¹": {"r²SCAN": 1464, "HSE06": 1478, "PBEsol": 1404, "RPBE": 1429}, "methods'_range_as_%_of_their_mean": 5.2}, {"r²SCAN_wavenumber_cm⁻¹": 1121, "degeneracy": 1, "lies": "51% above the host's phonon bands", "motion": "H#2 moves across its bond to N#3: a bend, or wag.", "shares_of_its_kinetic_energy": {"H#2": 0.93, "N#3": 0.04}, "moves_for_a_longest_of_1": {"H#2": "0.64 -0.40 0.65", "N#3": "-0.02 0.02 -0.05"}, "direction_of_H#2's_move": "49° from the c axis", "isotopes_in_r²SCAN": [{"change": "D in place of H at H#2", "no_value": "It then mixes with other modes, or no longer counts as local."}, {"change": "¹⁵N in place of ¹⁴N at N#3", "wavenumber_cm⁻¹": 1119, "shift_cm⁻¹": -1.6}], "by_method_cm⁻¹": {"r²SCAN": 1121, "HSE06": 1134, "PBEsol": 1091, "RPBE": 1103}, "methods'_range_as_%_of_their_mean": 3.8}, {"r²SCAN_wavenumber_cm⁻¹": 1086, "degeneracy": 1, "lies": "46% above the host's phonon bands", "motion": "It mainly stretches N#3–N#1.", "shares_of_its_kinetic_energy": {"N#1": 0.49, "N#3": 0.49}, "moves_for_a_longest_of_1": {"N#1": "-0.71 0.27 0.65", "H#2": "-0.35 0.43 -0.23", "N#3": "0.63 -0.32 -0.70"}, "changes_of_bonds_with_those_moves": {"N#1–N#3": 1.99, "N#1–Ga#4": -0.45, "N#1–Ga#5": -0.26}, "direction_of_N#1's_move": "49° from the c axis", "isotopes_in_r²SCAN": [{"change": "¹⁵N in place of ¹⁴N at N#1", "wavenumber_cm⁻¹": 1068, "shift_cm⁻¹": -17.9}, {"change": "¹⁵N in place of ¹⁴N at N#3", "wavenumber_cm⁻¹": 1068, "shift_cm⁻¹": -17.7}]}, {"r²SCAN_wavenumber_cm⁻¹": 824, "degeneracy": 1, "lies": "11% above the host's phonon bands", "shares_of_its_kinetic_energy": {"N#1": 0.8, "H#2": 0.04, "Ga#5": 0.03, "Ga#4": 0.03}, "moves_for_a_longest_of_1": {"N#1": "-0.42 -0.90 -0.09", "H#2": "-0.51 0.45 0.43", "Ga#4": "0.06 0.06 0.01", "Ga#5": "0.02 0.08 -0.01", "N#6": "0.06 0.05 -0.02"}, "changes_of_bonds_with_those_moves": {"N#1–Ga#4": -0.97, "N#1–Ga#5": 1.04}, "direction_of_N#1's_move": "85° from the c axis", "isotopes_in_r²SCAN": [{"change": "D in place of H at H#2", "wavenumber_cm⁻¹": 801, "shift_cm⁻¹": -23.0, "ratio_of_H's_to_D's": 1.029}, {"change": "¹⁵N in place of ¹⁴N at N#1", "wavenumber_cm⁻¹": 802, "shift_cm⁻¹": -22.1}]}, {"r²SCAN_wavenumber_cm⁻¹": 755, "degeneracy": 1, "lies": "2% above the host's phonon bands, but so near them that the longest longitudinal optical waves, which the cell lacks, may reach it", "motion": "It's mostly a motion of other atoms, with under a tenth of its kinetic energy on H#2 and N#1.", "shares_of_its_kinetic_energy": {"N#3": 0.63, "N#7": 0.13, "H#2": 0.03, "Ga#8": 0.03}, "moves_for_a_longest_of_1": {"H#2": "0.47 -0.27 0.58", "N#3": "0.62 -0.35 0.70", "N#6": "0.04 -0.04 0.02", "N#7": "-0.45 0.04 -0.03", "Ga#8": "-0.04 0.00 -0.08"}, "isotopes_in_r²SCAN": [{"change": "D in place of H at H#2", "no_value": "It then mixes with other modes, or no longer counts as local."}, {"change": "¹⁵N in place of ¹⁴N at N#3", "no_value": "It then mixes with other modes, or no longer counts as local."}]}, {"r²SCAN_wavenumber_cm⁻¹": 479, "degeneracy": 1, "lies": "in the gap between the host's phonon bands, from 342 to 538 cm⁻¹", "shares_of_its_kinetic_energy": {"N#3": 0.41, "N#1": 0.23, "Ga#5": 0.09, "Ga#8": 0.06, "H#2": 0.04, "Ga#4": 0.03}, "moves_for_a_longest_of_1": {"N#1": "0.53 -0.32 -0.20", "H#2": "0.20 -0.79 -0.58", "N#3": "0.10 -0.73 -0.45", "Ga#4": "-0.09 -0.04 0.02", "Ga#5": "-0.04 0.16 0.07", "N#6": "0.02 -0.03 -0.04", "Ga#8": "0.04 0.04 0.14"}, "changes_of_bonds_with_those_moves": {"N#1–Ga#4": 0.31, "N#1–Ga#5": 0.44}, "direction_of_N#1's_move": "72° from the c axis", "isotopes_in_r²SCAN": [{"change": "D in place of H at H#2", "wavenumber_cm⁻¹": 470, "shift_cm⁻¹": -9.3, "ratio_of_H's_to_D's": 1.02}, {"change": "¹⁵N in place of ¹⁴N at N#1", "wavenumber_cm⁻¹": 475, "shift_cm⁻¹": -3.7}, {"change": "¹⁵N in place of ¹⁴N at N#3", "wavenumber_cm⁻¹": 472, "shift_cm⁻¹": -6.7}]}, {"r²SCAN_wavenumber_cm⁻¹": 420, "degeneracy": 1, "lies": "in the gap between the host's phonon bands, from 342 to 538 cm⁻¹", "shares_of_its_kinetic_energy": {"N#3": 0.52, "Ga#4": 0.13, "N#1": 0.11, "H#2": 0.04, "Ga#5": 0.03, "Ga#8": 0.03}, "moves_for_a_longest_of_1": {"N#1": "0.43 -0.19 -0.02", "H#2": "0.42 0.87 0.10", "N#3": "0.71 0.67 -0.22", "Ga#4": "-0.19 -0.09 0.06", "Ga#5": "0.02 0.11 -0.01", "N#6": "0.04 0.13 0.00", "N#7": "0.13 -0.01 0.03", "Ga#8": "-0.09 -0.05 -0.06"}, "changes_of_bonds_with_those_moves": {"N#1–N#3": 0.12, "N#1–Ga#4": 0.42, "N#1–Ga#5": 0.26}, "isotopes_in_r²SCAN": [{"change": "D in place of H at H#2", "wavenumber_cm⁻¹": 412, "shift_cm⁻¹": -7.6, "ratio_of_H's_to_D's": 1.018}, {"change": "¹⁵N in place of ¹⁴N at N#1", "wavenumber_cm⁻¹": 418, "shift_cm⁻¹": -1.7}, {"change": "¹⁵N in place of ¹⁴N at N#3", "wavenumber_cm⁻¹": 412, "shift_cm⁻¹": -7.4}]}], "light_atoms_in_r²SCAN": [{"atom": "H#2", "neighbours_Å": {"N#3": 1.025}, "nearest_N_O_or_F_that_it_faces": "N#6, at 2.11 Å from it and 3.01 Å from N#3, with an angle of 146° at the H", "principal_axes": [{"axis": "-0.60 -0.79 0.09", "force_constant_eV/Å²": 37.1, "own_wavenumber_cm⁻¹": 3166, "quartiles_cm⁻¹": [3270, 3270, 3270]}, {"axis": "-0.46 0.44 0.77", "force_constant_eV/Å²": 7.32, "own_wavenumber_cm⁻¹": 1405, "quartiles_cm⁻¹": [1460, 1460, 1460]}, {"axis": "-0.65 0.42 -0.63", "force_constant_eV/Å²": 4.48, "own_wavenumber_cm⁻¹": 1100, "quartiles_cm⁻¹": [1120, 1120, 1120]}], "harmonic_zero_point_energy_saved_by_D_meV": 100}, {"atom": "N#1", "neighbours_Å": {"N#3": 1.439, "Ga#4": 1.859, "Ga#5": 1.868}, "principal_axes": [{"axis": "0.83 0.24 -0.50", "force_constant_eV/Å²": 38.7, "own_wavenumber_cm⁻¹": 867, "quartiles_cm⁻¹": [480, 820, 1090]}, {"axis": "-0.02 0.91 0.41", "force_constant_eV/Å²": 32.1, "own_wavenumber_cm⁻¹": 790, "quartiles_cm⁻¹": [680, 820, 820]}, {"axis": "-0.55 0.33 -0.77", "force_constant_eV/Å²": 5.87, "own_wavenumber_cm⁻¹": 338, "quartiles_cm⁻¹": [280, 310, 340]}]}], "bonds_by_method_Å": {"H#2–N#3": {"r²SCAN": 1.025, "HSE06": 1.023, "PBEsol": 1.043, "RPBE": 1.032}, "H#2···N#6": {"r²SCAN": 2.106, "HSE06": 2.105, "PBEsol": 2.072, "RPBE": 2.083}, "N#1–N#3": {"r²SCAN": 1.439, "HSE06": 1.426, "PBEsol": 1.431, "RPBE": 1.44}}, "host_crystal": {"primitive_cell_Å": ["3.1839 0.0000 0.0000", "-1.5920 2.7574 0.0000", "0.0000 0.0000 5.1846"], "supercell_matrices": {"72 sites": [[-2, 1, 1], [2, -1, 1], [3, 3, 1]]}}, "run_times": ["r²SCAN relaxation, force constants and local modes, in VASP, in the small cell (74 atoms): 3,602 s on 16 vCPUs (AMD EPYC).", "HSE06 relaxation and displacements, in VASP, in the small cell (74 atoms): 2,803 s on 32 vCPUs (Intel Xeon).", "PBEsol relaxation and displacements, in VASP, in the small cell (74 atoms): 345 s on 16 vCPUs (Intel Xeon).", "RPBE relaxation and displacements, in VASP, in the small cell (74 atoms): 499 s on 16 vCPUs (AMD EPYC).", "r²SCAN single point at another spin, in VASP, in the small cell (74 atoms): 252 s on 16 vCPUs (AMD EPYC)."]}